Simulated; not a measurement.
{"material": "P6₃/mmc Ta₃AlC₂(0001) on F-43m ZnSe(111)A", "family": "metals on semiconductors and insulators", "design": {"substrate": "ZnSe", "film": "Ta3AlC2", "fit": 1}, "method": "One abrupt interface between two stoichiometric slabs in vacuum, at 0 K, with the film strained to the substrate. Indices are on the axes of each space group's standard setting. Each crystal was relaxed beforehand in r²SCAN+rVV10 in VASP. The learned potential PET-MAD ranked its faces and endings, and with D3 chose the arrangement, and but for magnetic metals and some other magnets set the film's thinning and inner displacements and each slab's far face, which DFT holds as they are. r²SCAN+rVV10 in our DFT code (PAW, 480 eV, dipole correction) relaxed up to 6 Å on each side of the interface, and the same atoms of each slab alone, for up to three pairs of endings. The values are those of the pair with the highest work of separation less the cost of its two cuts, which is the potential's less what the bare slabs gain in DFT. Band edges are those of the unstrained bulk crystals in HSE06, plus any spin–orbit shift from r²SCAN in VASP, lined up by the atoms' potentials in each slab's middle, and followed to the interface along any field there.", "check_against_measurements": {"summary": "The barriers were compared with published measurements on 249 pairs, whatever face was measured and with a pair's two barriers related by its measured gap, and were 0.45 eV off for electrons and 0.53 for holes (root mean square), with the largest misses on wide gaps. Their differences between two substrates under one metal beat predicting none, though for electrons only narrowly without the gaps of over 5 eV, but those between two metals on one substrate didn't: they were 0.44 eV off against 0.38, though 70% of those measured at 0.2 eV or more had the right sign. The works were compared with those of 62 pairs, mostly from liquid drops on ceramics or glass and then raised by 28% (the median by which the solid metals' calculated surface energies exceed their liquids' measured surface tensions), and were 0.76 J/m² too high on average, most of all on nitrides, SiC and diamond, and their differences were worse than predicting none (1.04 against 0.54 J/m²). The dipole is unchecked. Where two metals' barriers were calculated to differ by 0.65 eV or more, the measured difference was typically a third of that, so a ranking of metals is the calculation's, and may not hold in real contacts. The 25 electron barriers that were calculated at 0.6 eV or less, with 1.5 eV or more for holes, were 0.5 eV too low on average. About a fifth of the library was added after this comparison: most of its magnets, ordered alloys and semimetals, every crystal of over 24 atoms, and those with Pr, Nd or a noble gas. Eleven electron barriers with those metals, seven of them Cr's, were then 0.77 eV off, or 0.43 without Cr on BN, which was 2.2 eV too low. Three more were stopped unfinished.", "properties": {"electron barrier": {"bar": "missed, with an error in a change of substrate of 0.63 eV, against a bar of 0.40 and 1.31 for predicting no change", "least_change_taken_as_resolved": "0.65 eV"}, "hole barrier": {"bar": "missed, with an error in a change of substrate of 0.80 eV, against a bar of 0.40 and 1.71 for predicting no change", "least_change_taken_as_resolved": "0.8 eV"}}, "failed": {"a barrier's change between two metals on one substrate": "an error of 0.44 eV, against a bar of 0.40 and 0.38 for predicting no change", "work of separation": "an error in a change of 1.04 J/m², against a bar of 0.45 and 0.54 for predicting no change"}}, "known_limit": "Against measurements of liquid metals on crystals with a gap, this method's works of separation did worse than predicting no change. They are those of ideal, clean faces, and can be many times the measured ones, above all on diamond, SiC and nitrides. Our DFT code often warns that a k-mesh, which is shifted off Γ, lacks the crystal's symmetry. For 107 bulk crystals with that warning, the HSE06 gaps were within 0.1 eV of VASP's. Its effect on the slabs is untested.", "warnings": ["Nothing tests how far the two crystals would react in time, or whether this interface could be grown. Other faces, endings or oxygen contents can give very different values."], "caution": "Some of these results are doubtful; see the notes after them.", "substrate": {"formula": "ZnSe", "space_group": "F-43m", "lattice_lengths_A": [5.645, 5.645, 5.645], "face": "(111)A", "cells_in_the_ending": 4, "outer_planes_before_relaxing": "Zn₃, Se₄ at 0.8 Å", "on_the_relaxed_bare_face": "each element's outermost atom lies at a depth of 0.0 Å for Zn and 0.1 Å for Se", "hse06_gap_eV": 2.34, "r2scan_rvv10_gap_without_spin_orbit_coupling_eV": 1.87, "spin_orbit_coupling_included": true, "bare_ionisation_energy_eV": 5.51, "bare_electron_affinity_eV": 3.17}, "film": {"formula": "Ta3AlC2", "space_group": "P6_3/mmc", "lattice_lengths_A": [3.081, 3.081, 19.154], "face": "(0001)", "cells_in_the_ending": 1, "outer_planes_before_relaxing": "Ta, C at 1.3 Å, Ta at 2.6 Å", "on_the_relaxed_bare_face": "each element's outermost atom lies at a depth of 0.0 Å for Ta, 1.2 Å for C and 7.5 Å for Al", "note": "The lattice lengths are the unstrained crystal's, and the bare levels the strained film's.", "bare_work_function_eV": 5.09}, "fit": "7 cells of Ta₃AlC₂(0001) on 4 of ZnSe(111)A, with [41-50] along [10-1], in 55.2 Å² and 140 atoms; the film is strained by −2.1% and −2.1% in the plane and +1.8% along its normal", "values": {"electron_barrier_eV": 0.4, "hole_barrier_eV": 1.94, "work_of_separation_J_per_m2": 2.15, "shortest_distance_across_A": 2.58, "interface_dipole_eV": 1.52}, "standard_errors": {}, "definitions": {"electron_barrier_eV": "The substrate's conduction edge less the Fermi level.", "hole_barrier_eV": "The Fermi level less the substrate's valence edge.", "work_of_separation_J_per_m2": "The energy to part the interface into two relaxed slabs, with the film still strained.", "shortest_distance_across_A": "The shortest distance between an atom of the substrate and one of the film.", "interface_dipole_eV": "How far joining raises the film's levels against the substrate's, from where a common vacuum level puts them."}, "search": ["the learned potential PET-MAD, with D3's dispersion, relaxed 64 placings of 4 pairs of endings, and has a work of separation of 2.32 J/m² for this one", "ZnSe(111)A is made neutral by a partly filled outer plane, and ends, before relaxing and in 4 cells of its face, in Zn₃, Se₄ at 0.8 Å", "Ta₃AlC₂ ends, before relaxing and in one cell of its face, in Ta, C at 1.3 Å, Ta at 2.6 Å"], "other_endings": ["in the same DFT with ZnSe ending in Se, Zn₄ at 2.4 Å, which ranks 0.38 J/m² behind: electron barrier 1.67 eV, hole barrier 0.67 eV, dipole −0.58 eV and work of separation 1.91 J/m², with a bare ionisation energy of 6.35 eV for ZnSe and Ta–Se nearest across (its joined cell's furthest atom, of Se, moved 1.16 Å; less sure, for a rearranged bare slab)", "in the same DFT with ZnSe ending in Se, Zn₄ at 2.4 Å and Ta₃AlC₂ ending in Al, Ta at 2.2 Å, which ranks 0.70 J/m² behind: electron barrier 0.95 eV, hole barrier 1.39 eV, dipole −0.79 eV and work of separation 1.55 J/m², with a bare ionisation energy of 6.35 eV for ZnSe, a bare work function of 4.17 eV for Ta₃AlC₂ and Al–Se nearest across (its joined cell's furthest atom, of Zn, moved 0.71 Å; less sure, for a rearranged bare slab)"], "bonding": "shortest distance across 2.58 Å (Ta–Se, the film's atom first); contacts within 1.17 times their covalent radii and 0.7 Å of both atoms' shortest: Ta–Se 16.3 per nm² at 2.58–2.86 Å, Ta–Zn 16.3 per nm² at 2.69–3.27 Å", "structure": {"cell_A": [[7.983, 0.0, 0.0], [-3.991, 6.913, 0.0], [0.0, 0.0, 56.0]], "symbols": "Zn Se Se Se Se Zn Zn Zn Zn Se Se Se Se Zn Zn Zn Zn Se Se Se Se Zn Zn Zn Zn Se Se Se Se Zn Zn Zn Zn Se Se Se Se Zn Zn Zn Zn Se Se Se Se Zn Zn Zn Zn Se Se Se Se Zn Zn Zn Al Ta C Ta C Ta Al Ta C Ta C Ta Al Ta C Ta C Ta Al Ta C Ta C Ta Al Ta C Ta C Ta Al Ta C Ta C Ta Al Ta C Ta C Ta Al Ta C Ta C Ta Al Ta C Ta C Ta Al Ta C Ta C Ta Al Ta C Ta C Ta Al Ta C Ta C Ta Al Ta C Ta C Ta Al Ta C Ta C Ta", "substrate_atoms": 56, "positions_from_the_learned_potential_A": [[5.97, 1.14, 7.6], [2.01, 5.81, 8.4], [4.04, 2.28, 8.4], [-1.99, 5.76, 8.27], [-0.06, 2.27, 8.37], [-3.84, 6.83, 9.32], [-1.99, 3.61, 9.32], [-0.13, 6.83, 9.32], [1.98, 3.44, 9.13], [-3.99, 6.91, 11.74], [-2.0, 3.46, 11.74], [-0.0, 6.91, 11.75], [1.99, 3.45, 11.61], [2.0, 1.15, 12.52], [-0.0, 4.61, 12.52], [5.99, 1.15, 12.52], [3.99, 4.61, 12.52], [2.0, 1.15, 14.96], [-0.0, 4.61, 14.96], [5.99, 1.15, 14.96], [3.99, 4.61, 14.96], [3.99, 2.3, 15.77], [2.0, 5.76, 15.77], [0.0, 2.3, 15.77], [-2.0, 5.76, 15.77], [3.99, 2.3, 18.22], [2.0, 5.76, 18.22], [0.0, 2.3, 18.22], [-2.0, 5.76, 18.22], [-2.0, 3.46, 19.03], [-0.0, 0.0, 19.03], [2.0, 3.46, 19.03], [3.99, -0.0, 19.03], [-2.0, 3.46, 21.48], [-0.0, 0.0, 21.48], [2.0, 3.46, 21.48], [3.99, -0.0, 21.48], [0.0, 4.61, 22.29], [2.0, 1.15, 22.29], [3.99, 4.61, 22.29], [5.99, 1.15, 22.29], [0.05, 4.66, 24.84], [2.04, 1.17, 24.81], [3.79, 4.71, 24.8], [6.02, 0.97, 24.67], [1.8, 5.9, 26.51], [4.17, 2.4, 25.22], [-2.08, 5.68, 25.06], [-0.06, 2.31, 25.02], [3.56, 5.08, 29.21], [4.7, 2.13, 27.57], [-1.27, 6.19, 29.14], [0.17, 1.55, 29.12], [-1.9, 3.34, 29.08], [1.36, 6.85, 28.75], [2.95, 2.46, 29.1], [-3.17, 6.58, 48.4], [-2.61, 4.94, 46.18], [3.66, 5.27, 44.89], [-3.18, 6.58, 43.57], [-2.61, 4.94, 42.24], [3.66, 5.27, 40.94], [-3.18, 6.58, 38.69], [3.66, 5.27, 36.44], [-2.62, 4.94, 35.15], [-3.18, 6.59, 33.79], [3.67, 5.28, 32.48], [-2.6, 4.94, 31.14], [1.96, 5.6, 48.4], [2.52, 3.95, 46.18], [0.81, 4.28, 44.89], [1.95, 5.6, 43.57], [2.52, 3.95, 42.24], [0.81, 4.28, 40.94], [1.95, 5.6, 38.69], [0.81, 4.28, 36.44], [2.52, 3.95, 35.15], [1.96, 5.61, 33.83], [0.8, 4.28, 32.53], [2.52, 3.96, 31.29], [4.24, 3.62, 48.4], [4.8, 1.97, 46.18], [3.09, 2.3, 44.89], [4.23, 3.62, 43.57], [4.8, 1.98, 42.24], [3.09, 2.31, 40.94], [4.23, 3.62, 38.69], [3.09, 2.31, 36.44], [4.8, 1.97, 35.14], [4.23, 3.63, 33.84], [3.09, 2.29, 32.51], [4.8, 1.96, 31.27], [-0.89, 4.61, 48.4], [-0.33, 2.96, 46.18], [5.94, 3.29, 44.89], [-0.9, 4.61, 43.57], [-0.33, 2.96, 42.24], [5.94, 3.29, 40.94], [-0.9, 4.61, 38.69], [5.94, 3.29, 36.44], [-0.33, 2.96, 35.15], [-0.91, 4.61, 33.83], [5.93, 3.29, 32.51], [-0.33, 2.96, 31.27], [1.39, 2.63, 48.4], [1.95, 0.99, 46.18], [0.24, 1.32, 44.89], [1.38, 2.63, 43.57], [1.95, 0.99, 42.24], [0.24, 1.32, 40.94], [1.38, 2.63, 38.69], [0.24, 1.32, 36.44], [1.95, 0.98, 35.15], [1.38, 2.62, 33.83], [0.24, 1.31, 32.47], [1.94, 0.98, 31.11], [3.67, 0.66, 48.4], [0.24, 5.92, 46.18], [-1.47, 6.25, 44.89], [3.66, 0.66, 43.57], [0.24, 5.93, 42.24], [-1.47, 6.26, 40.94], [3.66, 0.66, 38.69], [-1.47, 6.26, 36.44], [0.24, 5.92, 35.15], [3.66, 0.65, 33.83], [-1.47, 6.26, 32.48], [0.25, 5.93, 31.24], [6.52, 1.64, 48.4], [3.09, 6.91, 46.18], [5.37, 0.33, 44.89], [6.51, 1.65, 43.57], [7.08, 0.0, 42.24], [5.37, 0.33, 40.94], [6.51, 1.65, 38.69], [5.37, 0.33, 36.44], [7.09, 0.0, 35.15], [6.52, 1.64, 33.83], [5.39, 0.33, 32.49], [3.08, 6.91, 31.07]], "relaxed_positions_A": [[5.97, 1.14, 7.6], [2.01, 5.81, 8.4], [4.04, 2.28, 8.4], [-1.99, 5.76, 8.27], [-0.06, 2.27, 8.37], [-3.84, 6.83, 9.32], [-1.99, 3.61, 9.32], [-0.13, 6.83, 9.32], [1.98, 3.44, 9.13], [-3.99, 6.91, 11.74], [-2.0, 3.46, 11.74], [-0.0, 6.91, 11.75], [1.99, 3.45, 11.61], [2.0, 1.15, 12.52], [0.0, 4.61, 12.52], [5.99, 1.15, 12.52], [3.99, 4.61, 12.52], [2.0, 1.15, 14.96], [0.0, 4.61, 14.96], [5.99, 1.15, 14.96], [3.99, 4.61, 14.96], [3.99, 2.3, 15.77], [2.0, 5.76, 15.77], [0.0, 2.3, 15.77], [-2.0, 5.76, 15.77], [3.99, 2.3, 18.22], [2.0, 5.76, 18.22], [0.0, 2.3, 18.22], [-2.0, 5.76, 18.22], [-2.0, 3.46, 19.03], [0.0, 0.0, 19.03], [2.0, 3.46, 19.03], [3.99, 0.0, 19.03], [-2.0, 3.46, 21.48], [0.0, 0.0, 21.48], [2.0, 3.46, 21.48], [3.99, 0.0, 21.48], [0.0, 4.61, 22.29], [2.0, 1.15, 22.29], [3.99, 4.61, 22.29], [5.99, 1.15, 22.29], [0.06, 4.64, 24.8], [2.05, 1.16, 24.79], [3.78, 4.7, 24.76], [6.01, 0.96, 24.67], [1.76, 5.86, 26.54], [4.18, 2.4, 25.28], [-2.08, 5.66, 25.02], [-0.07, 2.29, 24.99], [3.52, 5.1, 29.23], [4.65, 2.14, 27.65], [-1.24, 6.13, 29.16], [0.21, 1.63, 29.09], [-1.89, 3.41, 29.07], [1.39, 6.83, 28.77], [2.8, 2.47, 29.09], [-3.17, 6.58, 48.41], [-2.61, 4.93, 46.19], [3.66, 5.26, 44.91], [-3.18, 6.58, 43.58], [-2.61, 4.94, 42.26], [3.66, 5.27, 40.95], [-3.18, 6.58, 38.71], [3.66, 5.27, 36.46], [-2.62, 4.94, 35.17], [-3.18, 6.59, 33.84], [3.67, 5.29, 32.5], [-2.6, 4.91, 31.2], [1.96, 5.59, 48.41], [2.52, 3.95, 46.19], [0.81, 4.28, 44.91], [1.95, 5.59, 43.58], [2.52, 3.95, 42.26], [0.81, 4.28, 40.95], [1.95, 5.59, 38.71], [0.8, 4.28, 36.46], [2.52, 3.95, 35.17], [1.95, 5.6, 33.85], [0.81, 4.28, 32.56], [2.51, 3.96, 31.32], [4.24, 3.62, 48.41], [4.8, 1.97, 46.19], [3.09, 2.3, 44.91], [4.23, 3.62, 43.58], [4.8, 1.97, 42.26], [3.09, 2.3, 40.95], [4.23, 3.62, 38.71], [3.09, 2.3, 36.46], [4.8, 1.97, 35.16], [4.23, 3.62, 33.84], [3.1, 2.29, 32.53], [4.8, 1.96, 31.25], [-0.89, 4.61, 48.41], [-0.33, 2.96, 46.19], [5.94, 3.29, 44.91], [-0.9, 4.61, 43.58], [-0.33, 2.96, 42.26], [5.94, 3.29, 40.95], [-0.9, 4.61, 38.71], [5.94, 3.29, 36.46], [-0.33, 2.96, 35.17], [-0.9, 4.61, 33.84], [5.93, 3.28, 32.52], [-0.32, 2.98, 31.28], [1.39, 2.63, 48.41], [1.95, 0.98, 46.19], [0.24, 1.31, 44.91], [1.38, 2.63, 43.58], [1.95, 0.99, 42.26], [0.24, 1.32, 40.95], [1.38, 2.63, 38.71], [0.23, 1.32, 36.46], [1.94, 0.99, 35.17], [1.38, 2.63, 33.85], [0.24, 1.31, 32.49], [1.96, 1.0, 31.19], [3.67, 0.65, 48.41], [0.24, 5.92, 46.19], [-1.47, 6.25, 44.91], [3.66, 0.66, 43.58], [0.24, 5.92, 42.26], [-1.47, 6.25, 40.95], [3.66, 0.66, 38.71], [-1.48, 6.25, 36.46], [0.23, 5.93, 35.17], [3.66, 0.65, 33.84], [-1.48, 6.26, 32.49], [0.25, 5.91, 31.26], [6.52, 1.64, 48.41], [3.09, 6.91, 46.19], [5.37, 0.33, 44.91], [6.51, 1.64, 43.58], [7.08, -0.0, 42.26], [5.37, 0.33, 40.95], [6.51, 1.64, 38.71], [5.37, 0.33, 36.46], [7.08, -0.0, 35.17], [6.51, 1.65, 33.84], [5.37, 0.34, 32.51], [3.06, 6.92, 31.14]], "largest_force_eV_per_A": 0.041}, "notes_on_the_results": {"warnings": ["The slab of ZnSe carries a field, by which its levels are put 0.31 eV lower at the interface than in its middle. The values are less sure for that.", "ZnSe's bare levels, and so the dipole, are those of its partly filled plane, and may be far from a real surface's. So may the line-up, where the crystals hardly bond.", "The joined cell has rearranged, moving an atom of Se in ZnSe by 2.1 Å, and another search could end elsewhere."]}, "run_times": ["structure search with the learned potential PET-MAD and D3 (140 atoms): 360 s on 16 vCPUs (AMD EPYC).", "r²SCAN+rVV10 potentials and edges of a bulk crystal in our DFT code (2 atoms): 5 s on 16 vCPUs (Intel Xeon).", "HSE06 band edges of a bulk crystal in our DFT code (2 atoms): 6 s on 16 vCPUs (AMD EPYC).", "r²SCAN+rVV10 relaxation of a slab in our DFT code, 7 runs (56 to 140 atoms): 59 to 946 s each on 16 vCPUs (Intel Xeon).", "r²SCAN+rVV10 single point of a slab in our DFT code, 3 runs (140 atoms): 300 to 520 s each on 60 vCPUs (AMD EPYC, Intel Xeon).", "r²SCAN+rVV10 single point of a slab in our DFT code, 4 runs (56 to 84 atoms): 129 to 242 s each on 16 vCPUs (AMD EPYC, Intel Xeon)."]}